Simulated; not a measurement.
{"series": "On Cu(111) with an adatom, one Cu atom takes 1 of an anionic ligand", "what_changes": "the ligand", "about": "These values are gathered from the members' own records, and the series may have further members that aren't given here. A pair of members is compared in the methods that have both. The methods disagree on it if two put it in opposite orders, each by more than any stated margin, and it's otherwise too close to tell if one is within that margin. Signs are counted likewise. A percentage is null where the mean size is within the margin. Agreement between methods doesn't show that they're right.", "quantities": [{"quantity": "the energy to take up the last ligand from its acid, in eV", "methods_and_checks": ["A model of a step in thermal atomic layer etching. Materials and reagents are varied systematically, so this pair needn't be a known or workable etch. Each value is the energy of its equation's right side less the left, so a large positive one is a very unfavourable step. What isn't in square brackets is a gas. Each gas is the one written molecule, though some would condense or form dimers, as those of Al and Ga do strongly. Plane-wave PAW DFT, with no zero-point terms. Learned potentials proposed the structures, r²SCAN+rVV10 converged them, and any other method is a single point on those. RPBE has no dispersion term, so can put a state that dispersion binds, as it does a large adsorbed molecule, far too high. This sort of step hasn't been checked against measurements on surfaces."], "members": [{"member": "CH₃COO", "note": "[surface] + CH₃COOH → [Cu with 1 CH₃COO] + 0.5 H₂.", "r²SCAN+rVV10": -1.21, "rev-vdW-DF2": -0.88, "RPBE": -0.25}, {"member": "HCOO", "note": "[surface] + HCOOH → [Cu with 1 HCOO] + 0.5 H₂.", "r²SCAN+rVV10": -1.22, "rev-vdW-DF2": -0.89, "RPBE": -0.33}, {"member": "Me₂amd", "note": "[surface] + H(Me₂amd) → [Cu with 1 Me₂amd] + 0.5 H₂. Me₂amd is N,N'-dimethylacetamidinate.", "r²SCAN+rVV10": -1.2, "rev-vdW-DF2": -0.83, "RPBE": 0.51}, {"member": "acac", "note": "[surface] + Hacac → [Cu with 1 acac] + 0.5 H₂. acac is acetylacetonate.", "r²SCAN+rVV10": -1.2, "rev-vdW-DF2": -0.8, "RPBE": 0.03}, {"member": "hfac", "note": "[surface] + Hhfac → [Cu with 1 hfac] + 0.5 H₂. hfac is hexafluoroacetylacetonate.", "r²SCAN+rVV10": -1.37, "rev-vdW-DF2": -0.94, "RPBE": -0.12}, {"member": "tfac", "note": "[surface] + Htfac → [Cu with 1 tfac] + 0.5 H₂. tfac is trifluoroacetylacetonate.", "r²SCAN+rVV10": -1.23, "rev-vdW-DF2": -0.83, "RPBE": -0.02}], "agreement": {"margin": 0.03, "all methods but RPBE": {"on_each_member's_sign": {"agree": 6, "disagree": 0}, "on_each_pair's_order": {"agree": 5, "disagree": 0, "too_close_to_tell": 10}}, "all methods": {"on_each_member's_sign": {"agree": 3, "disagree": 1, "too_close_to_tell": 2}, "on_each_pair's_order": {"agree": 3, "disagree": 2, "too_close_to_tell": 10}}, "rev-vdW-DF2 against r²SCAN+rVV10": {"on_each_member's_sign": {"agree": 6, "disagree": 0}, "on_each_pair's_order": {"agree": 5, "disagree": 0, "too_close_to_tell": 10}, "mean_difference": 0.377, "mean_absolute_difference_as_percent_of_the_mean_size": 30.4, "mean_absolute_difference_in_changes_between_members_as_percent_of_their_mean_size": 77.9}, "RPBE against r²SCAN+rVV10": {"on_each_member's_sign": {"agree": 3, "disagree": 1, "too_close_to_tell": 2}, "on_each_pair's_order": {"agree": 3, "disagree": 2, "too_close_to_tell": 10}, "mean_difference": 1.21, "mean_absolute_difference_as_percent_of_the_mean_size": 97.6, "mean_absolute_difference_in_changes_between_members_as_percent_of_their_mean_size": 525.3}}}, {"quantity": "the energy for the atom to leave with its ligands, in eV", "methods_and_checks": ["A model of a step in thermal atomic layer etching. Materials and reagents are varied systematically, so this pair needn't be a known or workable etch. Each value is the energy of its equation's right side less the left, so a large positive one is a very unfavourable step. What isn't in square brackets is a gas. Each gas is the one written molecule, though some would condense or form dimers, as those of Al and Ga do strongly. Plane-wave PAW DFT, with no zero-point terms. Learned potentials proposed the structures, r²SCAN+rVV10 converged them, and any other method is a single point on those. RPBE has no dispersion term, so can put a state that dispersion binds, as it does a large adsorbed molecule, far too high. This sort of step hasn't been checked against measurements on surfaces."], "members": [{"member": "CH₃COO", "note": "[Cu with 1 CH₃COO] → [flat surface] + Cu(CH₃COO).", "r²SCAN+rVV10": 3.44, "rev-vdW-DF2": 2.87, "RPBE": 1.96}, {"member": "HCOO", "note": "[Cu with 1 HCOO] → [flat surface] + Cu(HCOO).", "r²SCAN+rVV10": 3.41, "rev-vdW-DF2": 2.84, "RPBE": 1.98}, {"member": "Me₂amd", "note": "[Cu with 1 Me₂amd] → [flat surface] + Cu(Me₂amd).", "r²SCAN+rVV10": 3.6, "rev-vdW-DF2": 2.96, "RPBE": 1.4}, {"member": "acac", "note": "[Cu with 1 acac] → [flat surface] + Cu(acac).", "r²SCAN+rVV10": 2.76, "rev-vdW-DF2": 2.21, "RPBE": 1.19}, {"member": "hfac", "note": "[Cu with 1 hfac] → [flat surface] + Cu(hfac).", "r²SCAN+rVV10": 2.72, "rev-vdW-DF2": 2.15, "RPBE": 1.14}, {"member": "tfac", "note": "[Cu with 1 tfac] → [flat surface] + Cu(tfac).", "r²SCAN+rVV10": 2.73, "rev-vdW-DF2": 2.19, "RPBE": 1.18}], "agreement": {"margin": 0.03, "all methods but RPBE": {"on_each_member's_sign": {"agree": 6, "disagree": 0}, "on_each_pair's_order": {"agree": 12, "disagree": 0, "too_close_to_tell": 3}}, "all methods": {"on_each_member's_sign": {"agree": 6, "disagree": 0}, "on_each_pair's_order": {"agree": 10, "disagree": 2, "too_close_to_tell": 3}}, "rev-vdW-DF2 against r²SCAN+rVV10": {"on_each_member's_sign": {"agree": 6, "disagree": 0}, "on_each_pair's_order": {"agree": 12, "disagree": 0, "too_close_to_tell": 3}, "mean_difference": -0.573, "mean_absolute_difference_as_percent_of_the_mean_size": 18.4, "mean_absolute_difference_in_changes_between_members_as_percent_of_their_mean_size": 7.8}, "RPBE against r²SCAN+rVV10": {"on_each_member's_sign": {"agree": 6, "disagree": 0}, "on_each_pair's_order": {"agree": 10, "disagree": 2, "too_close_to_tell": 3}, "mean_difference": -1.64, "mean_absolute_difference_as_percent_of_the_mean_size": 52.6, "mean_absolute_difference_in_changes_between_members_as_percent_of_their_mean_size": 58.1}}}, {"quantity": "the energy of the whole removal from this site, in eV", "methods_and_checks": ["A model of a step in thermal atomic layer etching. Materials and reagents are varied systematically, so this pair needn't be a known or workable etch. Each value is the energy of its equation's right side less the left, so a large positive one is a very unfavourable step. What isn't in square brackets is a gas. Each gas is the one written molecule, though some would condense or form dimers, as those of Al and Ga do strongly. Plane-wave PAW DFT, with no zero-point terms. Learned potentials proposed the structures, r²SCAN+rVV10 converged them, and any other method is a single point on those. RPBE has no dispersion term, so can put a state that dispersion binds, as it does a large adsorbed molecule, far too high. This sort of step hasn't been checked against measurements on surfaces."], "members": [{"member": "CH₃COO", "note": "[surface] + CH₃COOH → [flat surface] + Cu(CH₃COO) + 0.5 H₂.", "r²SCAN+rVV10": 2.24, "rev-vdW-DF2": 1.99, "RPBE": 1.71}, {"member": "HCOO", "note": "[surface] + HCOOH → [flat surface] + Cu(HCOO) + 0.5 H₂.", "r²SCAN+rVV10": 2.19, "rev-vdW-DF2": 1.95, "RPBE": 1.65}, {"member": "Me₂amd", "note": "[surface] + H(Me₂amd) → [flat surface] + Cu(Me₂amd) + 0.5 H₂.", "r²SCAN+rVV10": 2.41, "rev-vdW-DF2": 2.13, "RPBE": 1.91}, {"member": "acac", "note": "[surface] + Hacac → [flat surface] + Cu(acac) + 0.5 H₂.", "r²SCAN+rVV10": 1.56, "rev-vdW-DF2": 1.41, "RPBE": 1.21}, {"member": "hfac", "note": "[surface] + Hhfac → [flat surface] + Cu(hfac) + 0.5 H₂.", "r²SCAN+rVV10": 1.35, "rev-vdW-DF2": 1.22, "RPBE": 1.02}, {"member": "tfac", "note": "[surface] + Htfac → [flat surface] + Cu(tfac) + 0.5 H₂.", "r²SCAN+rVV10": 1.5, "rev-vdW-DF2": 1.36, "RPBE": 1.16}], "agreement": {"margin": 0.03, "all methods but RPBE": {"on_each_member's_sign": {"agree": 6, "disagree": 0}, "on_each_pair's_order": {"agree": 15, "disagree": 0}}, "all methods": {"on_each_member's_sign": {"agree": 6, "disagree": 0}, "on_each_pair's_order": {"agree": 15, "disagree": 0}}, "rev-vdW-DF2 against r²SCAN+rVV10": {"on_each_member's_sign": {"agree": 6, "disagree": 0}, "on_each_pair's_order": {"agree": 15, "disagree": 0}, "mean_difference": -0.198, "mean_absolute_difference_as_percent_of_the_mean_size": 10.6, "mean_absolute_difference_in_changes_between_members_as_percent_of_their_mean_size": 14.4}, "RPBE against r²SCAN+rVV10": {"on_each_member's_sign": {"agree": 6, "disagree": 0}, "on_each_pair's_order": {"agree": 15, "disagree": 0}, "mean_difference": -0.432, "mean_absolute_difference_as_percent_of_the_mean_size": 23.0, "mean_absolute_difference_in_changes_between_members_as_percent_of_their_mean_size": 21.7}}}, {"quantity": "the energy of the whole removal from the bulk crystal, in eV", "methods_and_checks": ["A model of a step in thermal atomic layer etching. Materials and reagents are varied systematically, so this pair needn't be a known or workable etch. Each value is the energy of its equation's right side less the left, so a large positive one is a very unfavourable step. What isn't in square brackets is a gas. Each gas is the one written molecule, though some would condense or form dimers, as those of Al and Ga do strongly. Plane-wave PAW DFT, with no zero-point terms. Learned potentials proposed the structures, r²SCAN+rVV10 converged them, and any other method is a single point on those. RPBE has no dispersion term, so can put a state that dispersion binds, as it does a large adsorbed molecule, far too high. This sort of step hasn't been checked against measurements on surfaces."], "members": [{"member": "CH₃COO", "note": "[Cu's share of the crystal] + CH₃COOH → Cu(CH₃COO) + 0.5 H₂.", "r²SCAN+rVV10": 3.2, "rev-vdW-DF2": 2.81, "RPBE": 2.42}, {"member": "HCOO", "note": "[Cu's share of the crystal] + HCOOH → Cu(HCOO) + 0.5 H₂.", "r²SCAN+rVV10": 3.16, "rev-vdW-DF2": 2.77, "RPBE": 2.37}, {"member": "Me₂amd", "note": "[Cu's share of the crystal] + H(Me₂amd) → Cu(Me₂amd) + 0.5 H₂.", "r²SCAN+rVV10": 3.38, "rev-vdW-DF2": 2.96, "RPBE": 2.63}, {"member": "acac", "note": "[Cu's share of the crystal] + Hacac → Cu(acac) + 0.5 H₂.", "r²SCAN+rVV10": 2.53, "rev-vdW-DF2": 2.24, "RPBE": 1.93}, {"member": "hfac", "note": "[Cu's share of the crystal] + Hhfac → Cu(hfac) + 0.5 H₂.", "r²SCAN+rVV10": 2.32, "rev-vdW-DF2": 2.04, "RPBE": 1.74}, {"member": "tfac", "note": "[Cu's share of the crystal] + Htfac → Cu(tfac) + 0.5 H₂.", "r²SCAN+rVV10": 2.47, "rev-vdW-DF2": 2.18, "RPBE": 1.88}], "agreement": {"margin": 0.03, "all methods but RPBE": {"on_each_member's_sign": {"agree": 6, "disagree": 0}, "on_each_pair's_order": {"agree": 15, "disagree": 0}}, "all methods": {"on_each_member's_sign": {"agree": 6, "disagree": 0}, "on_each_pair's_order": {"agree": 15, "disagree": 0}}, "rev-vdW-DF2 against r²SCAN+rVV10": {"on_each_member's_sign": {"agree": 6, "disagree": 0}, "on_each_pair's_order": {"agree": 15, "disagree": 0}, "mean_difference": -0.343, "mean_absolute_difference_as_percent_of_the_mean_size": 12.1, "mean_absolute_difference_in_changes_between_members_as_percent_of_their_mean_size": 13.5}, "RPBE against r²SCAN+rVV10": {"on_each_member's_sign": {"agree": 6, "disagree": 0}, "on_each_pair's_order": {"agree": 15, "disagree": 0}, "mean_difference": -0.682, "mean_absolute_difference_as_percent_of_the_mean_size": 24.0, "mean_absolute_difference_in_changes_between_members_as_percent_of_their_mean_size": 21.8}}}]}